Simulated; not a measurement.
{"reaction": "Sb(N(CH3)2)3 + HCOOH → Sb(N(CH3)2)2(HCOO) + HN(CH3)2", "what": "Protolysis in the gas: the HCOO of HCOOH takes the place of N(CH3)2 on Sb, and that leaves with its H.", "abbreviations": {"HCOO": "formate"}, "about": "One reaction of two uncharged molecules in the gas. The first is a precursor for atomic layer or chemical vapour deposition, a fragment of one or the product of its earlier exchanges, and the other a co-reactant, etchant, by-product or radical that it may meet. Such reactions run where doses overlap, and are only analogues of those on a surface. The reaction was listed by rule, so the same pair may react faster in another way, and its molecules may never have been made. Each is taken as a monomer, though some, such as BH3 and many of Al's, dimerise. Formulas show which atoms are joined, and no multiple bonds.", "method": {"program": "PySCF 2.15.1, in Gaussian basis sets with density fitting. Elements beyond Kr have scalar-relativistic core potentials, and lighter ones no relativity.", "search": "The learned potential OrbMol-v2 searched each molecule's shapes, conformers and spins. It sought the path from random guesses with the bonds half made, and by drawing the free molecules together, and followed each saddle down on both sides. Isomers of one complex are taken to interconvert freely.", "structures": "The lowest few forms of each molecule and the lowest path's saddles were relaxed in ωB97X-D3(BJ), in def2-TZVP with def2-SVP on C and H. So were that path's intermediates, and the reactants' complex and the deepest one where the potential binds them by over 34 kJ/mol, in one whole spin. That functional also gave the harmonic vibrations (by finite differences), the dipoles, the Mayer bond orders and the Hirshfeld charges, whose free atoms are spherical, spin-restricted Hartree–Fock ones.", "energies": "Single points on those structures in def2-TZVPD, with no counterpoise correction. ωB97M-V is the main method, and each molecule has the spin that is lowest in it. Open shells are unrestricted, and so is a singlet saddle, pair's complex or molecule with a partly filled d shell, where ωB97X-D3(BJ) finds that lower. Those states were tested for stability only in that functional, from which the others start. The d⁰ molecules of Cr, Ru and Os were tested too, unless a doubt says otherwise, but are taken as open shells only where all four functionals prefer that by 8 kJ/mol or more, since exact exchange favours it. Other singlet molecules are restricted and untested. r²SCAN has no exact exchange, and usually puts barriers too low. Spin–orbit coupling is left out, but for the levels of free O, OH and halogen atoms, which are from separate first-order PBE0 runs in our DFT code.", "thermal_terms": "Ideal gases at 1 bar, of rigid rotors with unscaled harmonic vibrations, each in one conformer. The entropy of modes under about 100 cm⁻¹ is damped by Grimme's formula. All the methods share these terms.", "rates": "Transition-state theory from the free reactants over each saddle, with Eckart's tunnelling. That is in series with their meeting, as hard spheres 5 Å across, and with the products' parting, by detailed balance with such a meeting (or for a single product, with its falling apart at kT/h). They're forward rates, in the limit of high pressure, with any complex in a steady state. An error of 10 kJ/mol changes one eightfold at 300 °C. The shared entropies' error can be tenfold too, and isn't in the spread."}, "known_errors": ["Against measurements on small molecules, ωB97M-V missed three of our five marks. Its reaction enthalpies are off by 7 kJ/mol on average (8%) in 27 cases with no transition metal, which passed, and by 20 (24%) in 14 with one, which missed. Its 16 rates of abstraction are off threefold on average, which passed. Its 12 other rates are off twentyfold, and their changes between like cases by 106%, which missed. The worst are its only two of transition metals: Ti(NMe2)4 with NH3 is ten million times too slow, for no known reason, and Fe(CO)4 with H2, which changes spin, 20,000 times too fast. Its 20 activation energies are off by 7 kJ/mol (42%), which missed. In that order CCSD(T), which lacks that Ti case, is off by 6%, 16%, elevenfold, eightfold and 21%. Four more cases have no calculated rate. Nearly all the rates are of silanes and germanes, and none is of Mo, W, Ru, Rh or Ir, nor of an exchange between centres, a silylation, an addition to an oxo or a transfer of O.", "In 47 random cases with a rate, most of them small, a separate search from other random starts gave one over ten times higher in 1 (2%), by 300,000 times, and over ten times lower in 2.", "DFT refines only the potential's lowest saddle for a stage, unless that fails. "], "molecules": {"Sb(N(CH3)2)3": {"spin": "singlet", "reacting_bonds": ["Sb–N 2.01 Å, order 0.89"], "charges_e": ["Sb +0.45"], "dipole_D": 0.31, "symmetry_number": 1}, "HCOOH": {"spin": "singlet", "reacting_bonds": ["H–O 0.97 Å, order 0.95"], "dipole_D": 1.52, "symmetry_number": 1}, "Sb(N(CH3)2)2(HCOO)": {"spin": "singlet", "reacting_bonds": ["Sb–O 2.09 Å, order 0.63; summed over that group's 2 donor atoms, 0.76"], "charges_e": ["Sb +0.52"], "dipole_D": 1.7, "symmetry_number": 1}, "HN(CH3)2": {"spin": "singlet", "reacting_bonds": ["H–N 1.01 Å, order 0.98"], "dipole_D": 1.07, "symmetry_number": 1}}, "reaction_enthalpy_at_298_K_kJ_mol": {"ωB97M-V": -52.3, "PW6B95-D3(BJ)": -52.9, "PBE0-D3(BJ)": -47.3, "r²SCAN-D4": -54.5, "range": "7.2 kJ/mol, 14% of their mean size", "signs": "agree"}, "of_which_zero_point_kJ_mol": 2.4, "reaction_entropy_at_298_K_J_mol_K": 7.7, "ωB97M-V_reaction_free_energy_at_1_bar_kJ_mol": {"100 °C": -55.3, "200 °C": -56.2, "300 °C": -57.2, "400 °C": -58.1}, "paths": [{"whole_spin": "singlet", "tries": 124, "path": "The lowest found. A lower one may exist.", "stages": [{"no_barrier": "On the potential the free reactants can fall together into the products' complex with no barrier. ωB97X-D3(BJ) single points at 19 places on that approach, from +4 to -85 kJ/mol over those molecules in their lowest spins, show none over 4 kJ/mol, though one between two of them wouldn't show, and that functional and basis tend to bind more than ωB97M-V does."}], "lowest_complexes_found": [{"what": "the products' complex", "enthalpy_over_the_free_reactants_at_298_K_kJ_mol": {"ωB97M-V": -84.4, "PW6B95-D3(BJ)": -81.6, "PBE0-D3(BJ)": -78.6, "r²SCAN-D4": -86.1, "range": "7.5 kJ/mol, 9% of their mean size", "signs": "agree"}, "entropy_at_298_K_J_mol_K": -152.3, "parting": ["Sb–N 2.69 Å, order 0.16", "H–O 2.73 Å, order 0.00"], "forming": ["Sb–O 2.09 Å, order 0.60; summed over that group's 2 donor atoms, 0.72", "H–N 1.01 Å, order 0.96"], "charge_on_the_first_reactants_atoms_e": 0.18}]}], "rates": {"no_saddle": "The methods enter only by the reaction's free energy, so their agreement says nothing of the rate's error.", "°C": [100, 200, 300, 400], "log10_rate_constant_cm3_per_molecule_and_s": {"hard spheres": [-9.5, -9.4, -9.4, -9.3]}, "ωB97M-V_log10_chance_per_collision": [0.0, 0.0, 0.0, 0.0], "ωB97M-V_limited_at_300_°C_by": "the reactants' meeting, so this is only a ceiling, and the need to line up can make the real rate far lower"}, "run_times": ["search over shapes, conformers and spins, with the learned potential OrbMol-v2 (28 atoms): 161 s on 16 vCPUs (AMD EPYC).", "ωB97X-D3(BJ) relaxations and vibrations, and single points in four functionals, in PySCF, 2 runs (23 to 28 atoms): 1,837 to 2,025 s each on 16 vCPUs (AMD EPYC, Intel Xeon).", "search over shapes, conformers and spins, with the learned potential OrbMol-v2, 3 runs (5 to 23 atoms): 21 to 116 s each on 4 vCPUs (AMD EPYC, Intel Xeon).", "ωB97X-D3(BJ) relaxations and vibrations, and single points in four functionals, in PySCF, 2 runs (5 to 10 atoms): 63 to 95 s each on 4 vCPUs (AMD EPYC).", "search for a reaction's path, with the learned potential OrbMol-v2 (33 atoms): 1,413 s on 16 vCPUs (Intel Xeon).", "ωB97X-D3(BJ) single points along a path, in PySCF (33 atoms): 1,072 s on 16 vCPUs (AMD EPYC).", "ωB97X-D3(BJ) relaxation of a complex, its vibrations, and single points in four functionals, in PySCF, 2 runs (33 atoms): 7,656 to 9,369 s each on 16 vCPUs (AMD EPYC, Intel Xeon)."]}